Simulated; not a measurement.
{"material": "Fm-3m Au(100) on I4mm Pb₂ZrTiO₆(110) [perovskite (100)]", "family": "metals on semiconductors and insulators", "design": {"substrate": "Pb2ZrTiO6", "film": "Au", "fit": 1}, "method": "One abrupt interface between two stoichiometric slabs in vacuum, at 0 K, with the film strained to the substrate. Indices are on the axes of each space group's standard setting. Each crystal was relaxed beforehand in r²SCAN+rVV10 in VASP. The learned potential PET-MAD ranked its faces and endings, and with D3 chose the arrangement, and but for magnetic metals and some other magnets set the film's thinning and inner displacements and each slab's far face, which DFT holds as they are. r²SCAN+rVV10 in our DFT code (PAW, 480 eV, dipole correction) relaxed up to 6 Å on each side of the interface, and the same atoms of each slab alone, for up to three pairs of endings. The values are those of the pair with the highest work of separation less the cost of its two cuts, which is the potential's less what the bare slabs gain in DFT. Band edges are those of the unstrained bulk crystals in HSE06, plus any spin–orbit shift, lined up by the atoms' potentials in each slab's middle, and followed to the interface along any field there. The spin–orbit shifts of Pb₂ZrTiO₆ are HSE06's own, on that build. They're how far the whole zone's edges move, against the mean potential, when the coupling is turned on.", "check_against_measurements": {"summary": "The barriers were compared with published measurements on 249 pairs, whatever face was measured and with a pair's two barriers related by its measured gap, and were 0.45 eV off for electrons and 0.53 for holes (root mean square), with the largest misses on wide gaps. Their differences between two substrates under one metal beat predicting none, though for electrons only narrowly without the gaps of over 5 eV, but those between two metals on one substrate didn't: they were 0.44 eV off against 0.38, though 70% of those measured at 0.2 eV or more had the right sign. The works were compared with those of 62 pairs, mostly from liquid drops on ceramics or glass and then raised by 28% (the median by which the solid metals' calculated surface energies exceed their liquids' measured surface tensions), and were 0.76 J/m² too high on average, most of all on nitrides, SiC and diamond, and their differences were worse than predicting none (1.04 against 0.54 J/m²). The dipole is unchecked. Where two metals' barriers were calculated to differ by 0.65 eV or more, the measured difference was typically a third of that, so a ranking of metals is the calculation's, and may not hold in real contacts. The 25 electron barriers that were calculated at 0.6 eV or less, with 1.5 eV or more for holes, were 0.5 eV too low on average. About a fifth of the library was added after this comparison: most of its magnets, ordered alloys and semimetals, every crystal of over 24 atoms, and those with Pr, Nd or a noble gas. Eleven electron barriers with those metals, seven of them Cr's, were then 0.77 eV off, or 0.43 without Cr on BN, which was 2.2 eV too low. Three more were stopped unfinished.", "properties": {"electron barrier": {"bar": "missed, with an error in a change of substrate of 0.63 eV, against a bar of 0.40 and 1.31 for predicting no change", "least_change_taken_as_resolved": "0.65 eV"}, "hole barrier": {"bar": "missed, with an error in a change of substrate of 0.80 eV, against a bar of 0.40 and 1.71 for predicting no change", "least_change_taken_as_resolved": "0.8 eV"}}, "failed": {"a barrier's change between two metals on one substrate": "an error of 0.44 eV, against a bar of 0.40 and 0.38 for predicting no change", "work of separation": "an error in a change of 1.04 J/m², against a bar of 0.45 and 0.54 for predicting no change"}}, "known_limit": "Against measurements of liquid metals on crystals with a gap, this method's works of separation did worse than predicting no change. They are those of ideal, clean faces, and can be many times the measured ones, above all on diamond, SiC and nitrides. Our DFT code often warns that a k-mesh, which is shifted off Γ, lacks the crystal's symmetry. For 107 bulk crystals with that warning, the HSE06 gaps were within 0.1 eV of VASP's. Its effect on the slabs is untested.", "warnings": ["Pb₂ZrTiO₆ is a small ordered cell, which stands for a crystal whose mixed atoms are usually disordered. Its gap and band edges may differ from a random one's by a few tenths of an eV.", "Nothing tests how far the two crystals would react in time, or whether this interface could be grown. Other faces, endings or oxygen contents can give very different values."], "caution": "Some of these results are doubtful; see the notes after them.", "substrate": {"formula": "Pb2ZrTiO6", "space_group": "I4mm", "lattice_lengths_A": [5.683, 5.683, 8.287], "face": "(110)", "cells_in_the_ending": 1, "outer_planes_before_relaxing": "ZrTiO₄, Pb₂O₂ at 2.0 Å", "on_the_relaxed_bare_face": "each element's outermost atom lies at a depth of 0.0 Å for O, 0.1 Å for Zr, 0.2 Å for Ti and 1.7 Å for Pb", "hse06_gap_eV": 3.11, "r2scan_rvv10_gap_without_spin_orbit_coupling_eV": 2.58, "spin_orbit_coupling_included": true, "bare_ionisation_energy_eV": 5.81, "bare_electron_affinity_eV": 2.7}, "film": {"formula": "Au", "space_group": "Fm-3m", "lattice_lengths_A": [4.112, 4.112, 4.112], "face": "(100)", "cells_in_the_ending": 1, "outer_planes_before_relaxing": "Au, Au at 2.1 Å", "note": "The lattice lengths are the unstrained crystal's, and the bare levels the strained film's.", "bare_work_function_eV": 5.15}, "fit": "4 cells of Au(100) on 1 of Pb₂ZrTiO₆(110), with [01-1] along [1-11], in 33.3 Å² and 74 atoms; the film is strained by +0.8% and −2.3% in the plane and +1.2% along its normal", "values": {"electron_barrier_eV": 1.03, "hole_barrier_eV": 2.08, "work_of_separation_J_per_m2": 1.05, "shortest_distance_across_A": 2.45, "interface_dipole_eV": 1.42}, "standard_errors": {}, "definitions": {"electron_barrier_eV": "The substrate's conduction edge less the Fermi level.", "hole_barrier_eV": "The Fermi level less the substrate's valence edge.", "work_of_separation_J_per_m2": "The energy to part the interface into two relaxed slabs, with the film still strained.", "shortest_distance_across_A": "The shortest distance between an atom of the substrate and one of the film.", "interface_dipole_eV": "How far joining raises the film's levels against the substrate's, from where a common vacuum level puts them."}, "search": ["the learned potential PET-MAD, with D3's dispersion, relaxed 32 placings of 2 pairs of endings, and has a work of separation of 1.02 J/m² for this one", "Pb₂ZrTiO₆ ends, before relaxing and in one cell of its face, in ZrTiO₄, Pb₂O₂ at 2.0 Å", "Pb₂ZrTiO₆'s indices are on its ordered cell's axes, and its (110) is the (100) face of its parent perovskite"], "other_endings": ["in the same DFT with Pb₂ZrTiO₆ ending in Pb₂O₂, ZrTiO₄ at 2.1 Å, which ranks 0.24 J/m² behind: electron barrier 1.39 eV, hole barrier 1.72 eV, dipole +1.27 eV and work of separation 0.81 J/m², with a bare ionisation energy of 5.60 eV for Pb₂ZrTiO₆ and Au–O nearest across (its joined cell's furthest atom, of O, moved 0.51 Å)"], "bonding": "shortest distance across 2.45 Å (Au–O, the film's atom first); contacts within 1.17 times their covalent radii and 0.7 Å of both atoms' shortest: Au–Zr 9.0 per nm² at 3.17–3.20 Å", "structure": {"cell_A": [[5.772, 0.0, 0.0], [-0.177, 5.769, 0.0], [0.0, 0.0, 44.8]], "symbols": "O Pb Pb O Zr Ti O O O O O Pb Pb O Zr Ti O O O O O Pb Pb O Zr Ti O O O O O Pb Pb O Zr Ti O O O O O Pb Pb O Zr Ti O O O O Au Au Au Au Au Au Au Au Au Au Au Au Au Au Au Au Au Au Au Au Au Au Au Au", "substrate_atoms": 50, "positions_from_the_learned_potential_A": [[4.8, 1.56, 6.95], [4.1, 3.86, 7.05], [1.29, 1.42, 6.98], [1.71, 3.7, 7.08], [4.5, 1.13, 8.95], [1.47, 4.09, 8.9], [3.43, 2.86, 9.0], [-0.03, 5.16, 8.84], [2.82, 5.53, 8.87], [0.63, 2.26, 9.05], [1.75, 3.92, 10.91], [1.43, 1.33, 11.06], [4.19, 4.09, 11.01], [4.72, 1.11, 11.03], [1.51, 4.14, 12.99], [4.49, 1.24, 12.99], [0.11, 5.5, 12.99], [3.18, 2.52, 12.99], [0.28, 2.45, 12.99], [3.16, 5.42, 12.99], [4.69, 1.05, 14.94], [4.25, 4.28, 15.0], [1.45, 1.39, 15.0], [1.72, 3.93, 15.06], [4.48, 1.25, 17.01], [1.52, 4.12, 17.01], [3.08, 2.61, 17.01], [0.2, 5.4, 17.01], [3.07, 5.33, 17.01], [0.36, 2.53, 17.01], [1.72, 3.93, 18.96], [1.45, 1.39, 19.02], [4.25, 4.28, 19.02], [4.69, 1.05, 19.08], [1.52, 4.12, 21.0], [4.48, 1.26, 21.04], [0.1, 5.47, 21.08], [3.18, 2.52, 21.0], [0.27, 2.44, 21.01], [3.15, 5.43, 21.02], [4.64, 1.09, 23.03], [4.35, 4.32, 23.08], [1.45, 1.31, 23.14], [1.69, 3.94, 23.07], [4.48, 1.25, 25.09], [1.53, 4.11, 24.87], [3.04, 2.63, 25.01], [0.19, 5.42, 24.87], [3.0, 5.39, 24.92], [0.29, 2.61, 24.93], [4.48, 1.23, 37.85], [2.99, 2.67, 35.78], [4.48, 1.24, 33.68], [3.0, 2.68, 31.6], [4.47, 1.25, 29.52], [2.97, 2.7, 27.45], [1.6, 1.23, 37.85], [0.11, 2.67, 35.78], [1.6, 1.24, 33.68], [0.11, 2.68, 31.6], [1.6, 1.25, 29.51], [0.1, 2.7, 27.48], [4.39, 4.12, 37.85], [2.9, 5.56, 35.78], [4.39, 4.12, 33.68], [2.91, 5.57, 31.6], [4.39, 4.12, 29.51], [2.89, 5.58, 27.48], [1.51, 4.12, 37.85], [0.02, 5.56, 35.78], [1.51, 4.12, 33.68], [0.02, 5.57, 31.59], [1.51, 4.13, 29.52], [-0.0, 5.59, 27.46]], "relaxed_positions_A": [[4.8, 1.56, 6.95], [4.1, 3.86, 7.05], [1.29, 1.42, 6.98], [1.71, 3.7, 7.08], [4.5, 1.13, 8.95], [1.47, 4.09, 8.9], [3.43, 2.86, 9.0], [-0.03, 5.16, 8.84], [2.82, 5.53, 8.87], [0.63, 2.26, 9.05], [1.75, 3.92, 10.91], [1.43, 1.33, 11.06], [4.19, 4.09, 11.01], [4.72, 1.11, 11.03], [1.51, 4.14, 12.99], [4.49, 1.24, 12.99], [0.11, 5.5, 12.99], [3.18, 2.52, 12.99], [0.28, 2.45, 12.99], [3.16, 5.42, 12.99], [4.69, 1.05, 14.94], [4.25, 4.28, 15.0], [1.45, 1.39, 15.0], [1.72, 3.93, 15.06], [4.48, 1.25, 17.01], [1.52, 4.12, 17.01], [3.08, 2.61, 17.01], [0.2, 5.4, 17.01], [3.07, 5.33, 17.01], [0.36, 2.53, 17.01], [1.72, 3.93, 18.96], [1.45, 1.39, 19.02], [4.25, 4.28, 19.02], [4.69, 1.05, 19.08], [1.52, 4.13, 21.0], [4.48, 1.26, 21.03], [0.1, 5.48, 21.1], [3.18, 2.52, 20.99], [0.27, 2.45, 21.01], [3.15, 5.43, 21.01], [4.63, 1.1, 23.02], [4.34, 4.3, 23.1], [1.44, 1.31, 23.12], [1.71, 3.93, 23.07], [4.47, 1.26, 25.05], [1.52, 4.12, 24.87], [3.04, 2.64, 25.04], [0.19, 5.42, 24.86], [2.99, 5.4, 24.93], [0.29, 2.61, 24.93], [4.49, 1.23, 37.84], [3.0, 2.67, 35.77], [4.49, 1.23, 33.68], [3.0, 2.68, 31.62], [4.49, 1.24, 29.53], [2.99, 2.69, 27.49], [1.6, 1.23, 37.84], [0.11, 2.67, 35.77], [1.6, 1.23, 33.68], [0.11, 2.67, 31.62], [1.61, 1.24, 29.55], [0.11, 2.69, 27.51], [4.4, 4.11, 37.84], [2.91, 5.55, 35.77], [4.4, 4.12, 33.68], [2.92, 5.56, 31.62], [4.4, 4.12, 29.55], [2.9, 5.56, 27.51], [1.51, 4.11, 37.84], [0.03, 5.55, 35.77], [1.52, 4.12, 33.68], [0.03, 5.56, 31.61], [1.51, 4.12, 29.54], [0.01, 5.58, 27.49]], "largest_force_eV_per_A": 0.009}, "notes_on_the_results": {"warnings": ["The comparison with measurements had no search of the whole zone, and took every spin–orbit shift from r²SCAN, so it doesn't test how the edges of Pb₂ZrTiO₆ are found here."]}, "run_times": ["structure search with the learned potential PET-MAD and D3 (74 atoms): 206 s on 16 vCPUs (AMD EPYC).", "r²SCAN+rVV10 potentials and edges of a bulk crystal in our DFT code (10 atoms): 7 s on 16 vCPUs (AMD EPYC).", "HSE06 band edges of a bulk crystal in our DFT code (10 atoms): 39 s on 16 vCPUs (Intel Xeon).", "r²SCAN+rVV10 relaxation of a slab in our DFT code, 5 runs (24 to 74 atoms): 33 to 379 s each on 16 vCPUs (AMD EPYC).", "r²SCAN+rVV10 single point of a slab in our DFT code, 5 runs (24 to 74 atoms): 15 to 337 s each on 16 vCPUs (AMD EPYC, Intel Xeon).", "HSE06 band edges of Pb₂ZrTiO₆, at listed points and over the zone, in our DFT code (10 atoms): 21 s on 16 vCPUs (AMD EPYC).", "HSE06 band edges of Pb₂ZrTiO₆ over the zone, without and with spin–orbit coupling, each started from r²SCAN, in our DFT code (10 atoms): 351 s on 16 vCPUs (Intel Xeon)."]}